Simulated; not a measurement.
{"material": "F-43m BN(110) on C222₁ Y₃TaO₇(010)", "family": "junctions of semiconductors and insulators", "design": {"substrate": "Y3TaO7", "film": "BN F-43m", "fit": 1}, "method": "One abrupt interface between two stoichiometric slabs in vacuum, at 0 K, with the film strained to the substrate. Indices are on the axes of each space group's standard setting. Each crystal was relaxed beforehand in r²SCAN+rVV10 in VASP. The learned potential PET-MAD ranked its faces and endings, and with D3 chose the arrangement, and but for magnetic metals and some other magnets set the film's thinning and inner displacements and each slab's far face, which DFT holds as they are. r²SCAN+rVV10 in our DFT code (PAW, 480 eV, dipole correction) relaxed up to 6 Å on each side of the interface, and the same atoms of each slab alone, for up to three pairs of endings. The values are those of the pair with the highest work of separation less the cost of its two cuts, which is the potential's less what the bare slabs gain in DFT. Band edges are those of the unstrained bulk crystals in HSE06, plus any spin–orbit shift from r²SCAN in VASP, lined up by the atoms' potentials in each slab's middle, and followed to the interface along any field there.", "check_against_measurements": {"summary": "The valence offsets were compared with published measurements on 103 pairs, whatever face was measured, and the conduction offsets on 40, many of them derived from measured gaps. They were 0.91 and 0.93 eV off (root mean square). Half of the valence offsets were within 0.38 eV, but 19 missed by over 1 eV, and the worst by 3.9 eV. Sorted afterwards, those with a face that is said to be made neutral by a partly filled plane, or with a warning of a field, did no better than predicting no change, and those with a gap of over 6 eV were about 1.2 eV off. The work and the dipole are unchecked. About a fifth of the library was added after this comparison: most of its magnets, ordered alloys and semimetals, every crystal of over 24 atoms, and those with Pr, Nd or a noble gas.", "properties": {"valence offset": {"bar": "missed, with a mean error in a change of 0.92 eV, against a bar of 0.35 and 1.76 for predicting no change", "least_change_taken_as_resolved": "0.95 eV"}, "conduction offset": {"bar": "missed, with a mean error in a change of 0.70 eV, against a bar of 0.35 and 1.42 for predicting no change", "least_change_taken_as_resolved": "0.95 eV"}}}, "known_limit": "Our DFT code often warns that a k-mesh, which is shifted off Γ, lacks the crystal's symmetry. For 107 bulk crystals with that warning, the HSE06 gaps were within 0.1 eV of VASP's. Its effect on the slabs is untested.", "warnings": ["Nothing tests how far the two crystals would react in time, or whether this interface could be grown. Other faces, endings or oxygen contents can give very different values."], "caution": "Some of these results are doubtful; see the notes after them.", "substrate": {"formula": "Y3TaO7", "space_group": "C222_1", "lattice_lengths_A": [7.451, 10.467, 7.424], "face": "(010)", "cells_in_the_ending": 1, "outer_planes_before_relaxing": "O, Y₂ at 1.3 Å, O₅ at 2.5 Å (the cut goes through a plane of O₆, and leaves it partly filled, with O)", "on_the_relaxed_bare_face": "each element's outermost atom lies at a depth of 0.0 Å for O, 1.3 Å for Y and 3.5 Å for Ta", "hse06_gap_eV": 5.07, "r2scan_rvv10_gap_without_spin_orbit_coupling_eV": 4.06, "spin_orbit_coupling_included": true, "bare_ionisation_energy_eV": 7.04, "bare_electron_affinity_eV": 1.97}, "film": {"formula": "BN", "space_group": "F-43m", "lattice_lengths_A": [3.611, 3.611, 3.611], "face": "(110)", "cells_in_the_ending": 1, "outer_planes_before_relaxing": "BN, BN at 1.3 Å, BN at 2.6 Å", "on_the_relaxed_bare_face": "each element's outermost atom lies at a depth of 0.0 Å for N and 0.2 Å for B", "note": "The lattice lengths are the unstrained crystal's, and the bare levels the strained film's.", "hse06_gap_eV": 5.79, "r2scan_rvv10_gap_without_spin_orbit_coupling_eV": 4.96, "spin_orbit_coupling_included": false, "bare_ionisation_energy_eV": 7.93, "bare_electron_affinity_eV": 2.14}, "fit": "6 cells of BN(110) on 1 of Y₃TaO₇(010), with [001] along [001], in 55.3 Å² and 220 atoms; the film is strained by +2.8% and −2.7% in the plane and −0.4% along its normal", "values": {"valence_offset_eV": -0.32, "conduction_offset_eV": 0.41, "work_of_separation_J_per_m2": 1.2, "shortest_distance_across_A": 1.4, "interface_dipole_eV": 0.58, "alignment": "straddling (type I), with the lower conduction edge in Y₃TaO₇ and the higher valence edge in Y₃TaO₇"}, "standard_errors": {}, "definitions": {"valence_offset_eV": "The film's valence edge less the substrate's.", "conduction_offset_eV": "The film's conduction edge less the substrate's.", "work_of_separation_J_per_m2": "The energy to part the interface into two relaxed slabs, with the film still strained.", "shortest_distance_across_A": "The shortest distance between an atom of the substrate and one of the film.", "interface_dipole_eV": "How far joining raises the film's levels against the substrate's, from where a common vacuum level puts them."}, "search": ["the learned potential PET-MAD, with D3's dispersion, relaxed 32 placings, and has a work of separation of 1.39 J/m² for this one", "Y₃TaO₇ ends, before relaxing and in one cell of its face, in O, Y₂ at 1.3 Å, O₅ at 2.5 Å (the cut goes through a plane of O₆, and leaves it partly filled, with O)", "BN ends, before relaxing and in one cell of its face, in BN, BN at 1.3 Å, BN at 2.6 Å"], "other_endings": [], "bonding": "shortest distance across 1.40 Å (B–O, the film's atom first); contacts within 1.17 times their covalent radii and 0.7 Å of both atoms' shortest: B–O 1.8 per nm² at 1.40 Å, N–Y 3.6 per nm² at 2.55–2.60 Å, B–Y 1.8 per nm² at 3.17 Å", "structure": {"cell_A": [[7.424, 0.0, 0.0], [0.0, 7.451, 0.0], [0.0, 0.0, 50.4]], "symbols": "O Y Y O O O O O O Y Y Ta Ta O O O O O O O Y Y Y Y O O O O O O O Y Y Ta Ta O O O O O O O Y Y Y Y O O O O O O O Y Y Ta Ta O O O O O O O Y Y Y Y O O O O O O O Y Y Ta Ta O O O O O O Y Y O B N B N B N B N B N B N B N B N B N B N B N B N B N B N B N B N B N B N B N B N B N B N B N B N B N B N B N B N B N B N B N B N B N B N B N B N B N B N B N B N B N B N B N B N B N B N B N B N B N B N B N B N B N B N B N B N B N B N B N B N B N B N B N B N B N B N", "substrate_atoms": 88, "positions_from_the_learned_potential_A": [[1.86, 7.44, 6.99], [1.82, 5.82, 8.27], [1.9, 1.61, 8.27], [1.86, 3.72, 9.02], [7.25, 5.87, 9.33], [3.88, 1.57, 9.32], [3.83, 5.86, 9.28], [7.31, 1.58, 9.28], [1.86, 7.45, 9.89], [3.6, 3.93, 10.54], [0.11, 3.52, 10.54], [3.77, 0.02, 10.46], [7.37, 7.42, 10.46], [5.57, 7.45, 11.23], [0.18, 1.53, 11.83], [3.53, 5.93, 11.84], [3.42, 1.3, 11.92], [0.3, 6.17, 11.93], [5.57, 3.73, 11.63], [1.85, 3.73, 11.9], [5.52, 1.73, 12.93], [5.62, 5.72, 12.93], [1.8, 1.94, 13.3], [1.91, 5.51, 13.3], [5.57, 0.0, 14.3], [1.86, 0.0, 14.4], [7.12, 2.35, 14.42], [4.02, 5.1, 14.42], [3.9, 2.2, 14.46], [7.24, 5.25, 14.46], [1.86, 3.73, 15.05], [3.71, 0.19, 15.75], [0.0, 7.26, 15.75], [3.71, 3.73, 15.75], [0.0, 3.72, 15.75], [5.57, 3.73, 16.46], [0.19, 5.25, 17.04], [3.52, 2.2, 17.04], [3.4, 5.1, 17.09], [0.31, 2.35, 17.09], [5.57, 0.0, 17.1], [1.86, 0.0, 17.2], [5.51, 5.46, 18.18], [5.62, 1.99, 18.18], [1.8, 5.72, 18.55], [1.91, 1.73, 18.55], [5.57, 3.73, 19.53], [1.86, 3.73, 19.63], [7.12, 6.08, 19.65], [4.02, 1.37, 19.65], [3.9, 5.93, 19.7], [7.24, 1.52, 19.7], [1.86, 0.0, 20.28], [3.71, 3.92, 20.99], [0.0, 3.53, 20.99], [3.71, 0.01, 20.99], [0.0, 7.44, 20.99], [5.57, 0.0, 21.69], [0.19, 1.52, 22.27], [3.52, 5.93, 22.27], [3.4, 1.37, 22.32], [0.31, 6.08, 22.32], [5.57, 3.73, 22.34], [1.86, 3.73, 22.44], [5.51, 1.8, 23.46], [5.62, 5.67, 23.41], [1.81, 2.0, 23.82], [1.92, 5.44, 23.81], [5.52, 7.43, 24.78], [1.84, 0.0, 25.06], [7.13, 2.35, 24.95], [4.03, 4.89, 24.72], [3.88, 2.22, 24.89], [7.23, 5.24, 24.91], [1.85, 3.75, 25.56], [3.79, 0.26, 26.19], [7.28, 7.22, 26.09], [3.68, 3.79, 26.29], [0.06, 3.71, 26.36], [5.57, 3.76, 26.92], [0.07, 5.37, 27.48], [3.6, 2.14, 27.41], [3.58, 5.47, 27.25], [0.19, 2.33, 27.64], [5.57, 0.09, 27.61], [5.52, 5.52, 28.48], [5.58, 2.09, 28.53], [4.56, 3.82, 29.48], [7.33, 1.37, 43.19], [6.65, 2.61, 43.41], [5.66, 2.61, 42.21], [4.76, 1.37, 42.19], [3.8, 1.37, 40.87], [6.59, 2.61, 40.88], [5.67, 2.61, 39.62], [4.74, 1.37, 39.62], [0.1, 1.37, 38.35], [6.59, 2.61, 38.35], [5.67, 2.61, 37.08], [4.74, 1.37, 37.08], [3.81, 1.37, 35.81], [6.59, 2.61, 35.81], [5.67, 2.61, 34.54], [4.74, 1.37, 34.54], [3.8, 1.38, 33.3], [6.6, 2.61, 33.28], [5.64, 2.63, 31.99], [4.76, 1.37, 31.95], [3.57, 1.38, 30.98], [6.69, 2.6, 30.71], [3.62, 1.37, 43.19], [2.94, 2.61, 43.41], [1.95, 2.61, 42.21], [1.05, 1.37, 42.19], [0.09, 1.37, 40.87], [2.88, 2.61, 40.88], [1.95, 2.61, 39.62], [1.02, 1.37, 39.62], [3.81, 1.37, 38.35], [2.88, 2.61, 38.35], [1.95, 2.61, 37.08], [1.02, 1.37, 37.08], [0.1, 1.37, 35.81], [2.88, 2.61, 35.81], [1.95, 2.61, 34.54], [1.02, 1.37, 34.54], [0.09, 1.37, 33.3], [2.88, 2.61, 33.28], [1.97, 2.62, 31.95], [1.05, 1.37, 31.99], [7.37, 1.36, 30.99], [2.88, 2.6, 30.76], [7.33, 3.85, 43.19], [6.65, 5.1, 43.41], [5.66, 5.1, 42.21], [4.76, 3.85, 42.19], [3.8, 3.85, 40.87], [6.59, 5.1, 40.88], [5.67, 5.1, 39.62], [4.74, 3.85, 39.62], [0.1, 3.85, 38.35], [6.59, 5.1, 38.35], [5.67, 5.1, 37.08], [4.74, 3.85, 37.08], [3.81, 3.85, 35.81], [6.59, 5.1, 35.81], [5.67, 5.1, 34.54], [4.74, 3.85, 34.54], [3.82, 3.85, 33.26], [6.6, 5.1, 33.27], [5.64, 5.08, 31.99], [4.77, 3.85, 32.01], [3.7, 3.84, 30.57], [6.69, 5.11, 30.7], [3.62, 3.85, 43.19], [2.94, 5.1, 43.41], [1.95, 5.1, 42.21], [1.05, 3.85, 42.19], [0.09, 3.85, 40.87], [2.88, 5.1, 40.88], [1.95, 5.1, 39.62], [1.02, 3.85, 39.62], [3.81, 3.85, 38.35], [2.88, 5.1, 38.35], [1.95, 5.1, 37.08], [1.02, 3.85, 37.08], [0.1, 3.85, 35.81], [2.88, 5.1, 35.81], [1.95, 5.1, 34.54], [1.02, 3.85, 34.54], [0.1, 3.85, 33.3], [2.88, 5.09, 33.27], [1.97, 5.09, 31.95], [1.04, 3.85, 31.97], [7.36, 3.86, 30.97], [2.89, 5.1, 30.75], [7.33, 6.34, 43.19], [6.65, 0.13, 43.41], [5.66, 0.13, 42.21], [4.76, 6.34, 42.19], [3.8, 6.34, 40.87], [6.59, 0.13, 40.88], [5.67, 0.13, 39.62], [4.74, 6.34, 39.62], [0.1, 6.34, 38.35], [6.59, 0.13, 38.35], [5.67, 0.13, 37.08], [4.74, 6.34, 37.08], [3.81, 6.34, 35.81], [6.59, 0.13, 35.81], [5.67, 0.13, 34.54], [4.74, 6.34, 34.54], [3.8, 6.33, 33.3], [6.59, 0.13, 33.27], [5.65, 0.13, 31.97], [4.76, 6.33, 31.95], [3.57, 6.32, 30.97], [6.67, 0.13, 30.7], [3.62, 6.34, 43.19], [2.94, 0.13, 43.41], [1.95, 0.13, 42.21], [1.05, 6.34, 42.19], [0.09, 6.34, 40.87], [2.88, 0.13, 40.88], [1.95, 0.13, 39.62], [1.02, 6.34, 39.62], [3.81, 6.34, 38.35], [2.88, 0.13, 38.35], [1.95, 0.13, 37.08], [1.02, 6.34, 37.08], [0.1, 6.34, 35.81], [2.88, 0.13, 35.81], [1.95, 0.13, 34.54], [1.02, 6.34, 34.54], [0.09, 6.34, 33.3], [2.88, 0.13, 33.28], [1.95, 0.13, 31.98], [1.04, 6.34, 31.98], [7.37, 6.34, 30.98], [2.91, 0.13, 30.76]], "relaxed_positions_A": [[1.86, 7.44, 6.99], [1.82, 5.82, 8.27], [1.9, 1.61, 8.27], [1.86, 3.72, 9.02], [7.25, 5.87, 9.33], [3.88, 1.57, 9.32], [3.83, 5.86, 9.28], [7.31, 1.58, 9.28], [1.86, 7.45, 9.89], [3.6, 3.93, 10.54], [0.11, 3.52, 10.54], [3.77, 0.02, 10.46], [7.37, 7.42, 10.46], [5.57, 7.45, 11.23], [0.18, 1.53, 11.83], [3.53, 5.93, 11.84], [3.42, 1.3, 11.92], [0.3, 6.17, 11.93], [5.57, 3.73, 11.63], [1.85, 3.73, 11.9], [5.52, 1.73, 12.93], [5.62, 5.72, 12.93], [1.8, 1.94, 13.3], [1.91, 5.51, 13.3], [5.57, 0.0, 14.3], [1.86, 0.0, 14.4], [7.12, 2.35, 14.42], [4.02, 5.1, 14.42], [3.9, 2.2, 14.46], [7.24, 5.25, 14.46], [1.86, 3.73, 15.05], [3.71, 0.19, 15.75], [0.0, 7.26, 15.75], [3.71, 3.73, 15.75], [0.0, 3.72, 15.75], [5.57, 3.73, 16.46], [0.19, 5.25, 17.04], [3.52, 2.2, 17.04], [3.4, 5.1, 17.09], [0.31, 2.35, 17.09], [5.57, 0.0, 17.1], [1.86, 0.0, 17.2], [5.51, 5.46, 18.18], [5.62, 1.99, 18.18], [1.8, 5.72, 18.55], [1.91, 1.73, 18.55], [5.57, 3.73, 19.53], [1.86, 3.73, 19.63], [7.12, 6.08, 19.65], [4.02, 1.37, 19.65], [3.9, 5.93, 19.7], [7.24, 1.52, 19.7], [1.86, 0.0, 20.28], [3.71, 3.92, 20.99], [0.0, 3.53, 20.99], [3.71, 0.01, 20.99], [0.0, 7.44, 20.99], [5.57, 0.0, 21.69], [0.19, 1.52, 22.27], [3.52, 5.93, 22.27], [3.4, 1.37, 22.32], [0.31, 6.08, 22.32], [5.57, 3.73, 22.34], [1.86, 3.73, 22.44], [5.51, 1.78, 23.43], [5.62, 5.67, 23.39], [1.81, 2.01, 23.81], [1.92, 5.44, 23.8], [5.52, 7.43, 24.78], [1.84, 0.0, 25.04], [7.12, 2.36, 24.93], [4.03, 4.89, 24.7], [3.88, 2.22, 24.88], [7.23, 5.24, 24.9], [1.84, 3.75, 25.57], [3.79, 0.24, 26.18], [7.28, 7.24, 26.09], [3.69, 3.78, 26.26], [0.04, 3.72, 26.32], [5.56, 3.76, 26.92], [0.06, 5.38, 27.47], [3.6, 2.14, 27.39], [3.59, 5.47, 27.23], [0.18, 2.33, 27.61], [5.57, 0.09, 27.6], [5.51, 5.51, 28.46], [5.59, 2.09, 28.51], [4.58, 3.82, 29.49], [7.36, 1.36, 43.22], [6.68, 2.6, 43.44], [5.69, 2.6, 42.24], [4.79, 1.36, 42.22], [3.84, 1.36, 40.89], [6.62, 2.6, 40.91], [5.7, 2.6, 39.65], [4.77, 1.36, 39.65], [0.13, 1.36, 38.38], [6.62, 2.6, 38.38], [5.7, 2.6, 37.11], [4.77, 1.36, 37.11], [3.84, 1.36, 35.84], [6.62, 2.6, 35.84], [5.7, 2.6, 34.56], [4.77, 1.36, 34.56], [3.82, 1.37, 33.31], [6.62, 2.6, 33.3], [5.67, 2.62, 31.99], [4.79, 1.36, 31.97], [3.6, 1.37, 31.0], [6.72, 2.59, 30.74], [3.65, 1.36, 43.22], [2.97, 2.6, 43.44], [1.98, 2.6, 42.24], [1.08, 1.36, 42.22], [0.12, 1.36, 40.89], [2.91, 2.6, 40.91], [1.98, 2.6, 39.65], [1.05, 1.36, 39.65], [3.84, 1.36, 38.38], [2.91, 2.6, 38.38], [1.98, 2.6, 37.11], [1.05, 1.36, 37.11], [0.13, 1.36, 35.84], [2.91, 2.6, 35.84], [1.98, 2.6, 34.56], [1.05, 1.36, 34.56], [0.12, 1.36, 33.32], [2.91, 2.61, 33.3], [1.99, 2.61, 31.96], [1.07, 1.36, 32.02], [7.41, 1.36, 31.0], [2.91, 2.59, 30.78], [7.36, 3.85, 43.22], [6.68, 5.09, 43.44], [5.69, 5.09, 42.24], [4.79, 3.85, 42.22], [3.84, 3.85, 40.89], [6.62, 5.09, 40.91], [5.7, 5.09, 39.65], [4.77, 3.85, 39.65], [0.13, 3.85, 38.38], [6.62, 5.09, 38.38], [5.7, 5.09, 37.11], [4.77, 3.85, 37.11], [3.84, 3.85, 35.84], [6.62, 5.09, 35.84], [5.7, 5.09, 34.56], [4.77, 3.85, 34.56], [3.85, 3.85, 33.27], [6.62, 5.09, 33.3], [5.67, 5.07, 31.99], [4.8, 3.84, 32.02], [3.75, 3.84, 30.62], [6.72, 5.1, 30.72], [3.65, 3.85, 43.22], [2.97, 5.09, 43.44], [1.98, 5.09, 42.24], [1.08, 3.85, 42.22], [0.12, 3.85, 40.89], [2.91, 5.09, 40.91], [1.98, 5.09, 39.65], [1.05, 3.85, 39.65], [3.84, 3.85, 38.38], [2.91, 5.09, 38.38], [1.98, 5.09, 37.11], [1.05, 3.85, 37.11], [0.13, 3.85, 35.84], [2.91, 5.09, 35.84], [1.98, 5.09, 34.56], [1.05, 3.85, 34.56], [0.12, 3.85, 33.31], [2.91, 5.08, 33.3], [1.99, 5.08, 31.96], [1.07, 3.85, 32.0], [7.41, 3.85, 30.97], [2.92, 5.1, 30.77], [7.36, 6.33, 43.22], [6.68, 0.12, 43.44], [5.69, 0.12, 42.24], [4.79, 6.33, 42.22], [3.84, 6.33, 40.89], [6.62, 0.12, 40.91], [5.7, 0.12, 39.65], [4.77, 6.33, 39.65], [0.13, 6.33, 38.38], [6.62, 0.12, 38.38], [5.7, 0.12, 37.11], [4.77, 6.33, 37.11], [3.84, 6.33, 35.84], [6.62, 0.12, 35.84], [5.7, 0.12, 34.56], [4.77, 6.33, 34.56], [3.82, 6.32, 33.31], [6.61, 0.12, 33.29], [5.68, 0.12, 31.97], [4.79, 6.33, 31.97], [3.6, 6.32, 31.0], [6.7, 0.12, 30.72], [3.65, 6.33, 43.22], [2.97, 0.12, 43.44], [1.98, 0.12, 42.24], [1.08, 6.33, 42.22], [0.12, 6.33, 40.89], [2.91, 0.12, 40.91], [1.98, 0.12, 39.65], [1.05, 6.33, 39.65], [3.84, 6.33, 38.38], [2.91, 0.12, 38.38], [1.98, 0.12, 37.11], [1.05, 6.33, 37.11], [0.13, 6.33, 35.84], [2.91, 0.12, 35.84], [1.98, 0.12, 34.56], [1.05, 6.33, 34.56], [0.12, 6.33, 33.32], [2.91, 0.12, 33.31], [1.96, 0.12, 31.99], [1.07, 6.33, 32.01], [7.41, 6.33, 30.99], [2.94, 0.12, 30.79]], "largest_force_eV_per_A": 0.111}, "notes_on_the_results": {"warnings": ["Y₃TaO₇'s bare levels, and so the dipole, are those of its partly filled plane, and may be far from a real surface's. So may the line-up, where the crystals hardly bond."]}, "run_times": ["structure search with the learned potential PET-MAD and D3 (220 atoms): 857 s on 16 vCPUs (Intel Xeon).", "r²SCAN+rVV10 potentials and edges of a bulk crystal in our DFT code, 2 runs (2 to 22 atoms): 5 to 15 s each on 16 vCPUs (AMD EPYC).", "HSE06 band edges of a bulk crystal in our DFT code (22 atoms): 13 s on 60 vCPUs (AMD EPYC).", "HSE06 band edges of a bulk crystal in our DFT code (2 atoms): 6 s on 16 vCPUs (AMD EPYC).", "r²SCAN+rVV10 relaxation of a slab in our DFT code, 4 runs (88 to 220 atoms): 85 to 1,313 s each on 16 vCPUs (Intel Xeon).", "r²SCAN+rVV10 single point of a slab in our DFT code, 3 runs (88 to 220 atoms): 112 to 654 s each on 16 vCPUs (Intel Xeon)."]}